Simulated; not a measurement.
{"material": "amorphous Ge₃₂As₂₃Se₄₅", "family": "chalcogenide glasses", "design": {"Ge": 32, "As": 23, "Sb": 0, "Si": 0, "Ga": 0, "chalcogens": {"Se": 100}}, "nominal_atomic_percent": {"Ge": 32, "As": 23, "Se": 45.0}, "method": "One small cell of this glass, which a learned potential quenched from the melt. r²SCAN-D3 in the DFT code relaxed the atoms without spin, in a cell whose volume the potential had set, and HSE06 was run on the result. A gap lies between a cell's highest filled and lowest empty levels at Γ. The gap without tail states leaves about four orbitals per hundred atoms out of each band. The formation energy is from the elements' crystals, with no correction. The quench is many orders of magnitude faster than any real melt's, and the glass has no hydrogen or pores, so a deposited film may be denser or lighter. This composition may crystallise or unmix when it is really melted. In tests r²SCAN-D3 lowered the potential's resting cells by 20 to 75 meV/atom, so the potential's structures are approximate.", "check_against_measurements": "None of these values has been checked against measurements.", "atoms_in_the_cell": {"As": 18, "Ge": 25, "Se": 35}, "shows_crystalline_order": false, "formation_energy_ev_per_atom": -0.084, "r2scan_gap_ev": 0.644, "r2scan_gap_without_tail_states_ev": 1.543, "hse06_gap_ev": 1.002, "hse06_gap_without_tail_states_ev": 1.948, "relaxation": {"converged": true, "steps": 19, "energy_change_ev": -2.648, "largest_force_left_ev_per_angstrom": 0.046}, "structure_from_the_learned_potential": {"cubic_cell_side_angstrom": 13.002, "positions_angstrom": {"As": [[2.053, 1.226, 0.434], [12.116, 8.391, 2.96], [3.256, 9.597, 2.265], [1.809, 1.919, 4.157], [3.981, 1.742, 8.367], [1.516, 11.281, 2.891], [1.83, 3.536, 1.299], [4.241, 0.535, 6.256], [6.768, 6.678, 1.678], [10.675, 8.91, 11.892], [2.369, 11.919, 6.165], [9.586, 10.879, 2.297], [2.942, 0.312, 2.593], [5.896, 12.031, 7.259], [12.782, 0.657, 1.279], [12.949, 2.786, 2.753], [0.473, 11.292, 0.622], [0.6, 0.636, 5.933]], "Ge": [[9.277, 7.594, 5.119], [10.025, 3.878, 8.276], [2.167, 10.984, 8.497], [7.134, 11.439, 5.132], [7.223, 4.485, 11.956], [9.907, 1.858, 9.989], [4.004, 5.902, 12.651], [9.032, 0.262, 1.731], [7.552, 0.73, 7.839], [9.284, 12.722, 5.05], [2.958, 6.155, 6.516], [12.958, 4.097, 7.0], [5.554, 11.348, 9.808], [5.468, 3.433, 1.903], [7.627, 12.019, 11.571], [3.353, 8.762, 8.369], [5.364, 3.599, 7.447], [0.089, 7.235, 8.533], [10.668, 0.973, 0.032], [12.718, 8.878, 10.447], [9.701, 9.421, 7.844], [8.29, 5.687, 7.995], [6.025, 11.106, 1.29], [0.254, 6.575, 12.921], [11.516, 9.884, 1.032]], "Se": [[5.48, 10.434, 3.504], [7.778, 4.455, 1.529], [7.957, 5.737, 5.604], [8.817, 7.608, 9.291], [1.374, 2.224, 7.67], [10.224, 12.367, 11.297], [0.851, 5.715, 5.491], [6.098, 5.259, 8.968], [9.894, 7.423, 2.837], [0.575, 6.601, 2.257], [7.305, 2.608, 6.407], [2.578, 6.414, 8.93], [0.992, 4.402, 12.201], [4.918, 3.521, 12.417], [4.533, 5.854, 2.183], [11.2, 7.988, 6.44], [10.934, 6.572, 12.355], [3.294, 12.16, 10.229], [6.37, 6.874, 12.284], [6.756, 0.404, 0.805], [3.857, 8.294, 6.07], [7.425, 1.622, 10.056], [9.167, 1.652, 3.64], [1.482, 8.443, 12.017], [10.337, 3.083, 12.083], [4.34, 4.501, 5.53], [12.911, 10.962, 9.264], [3.966, 10.625, 0.237], [5.363, 8.955, 9.645], [12.151, 4.977, 9.133], [11.003, 11.337, 4.206], [7.791, 9.27, 6.03], [10.928, 3.339, 6.107], [7.666, 9.947, 0.023], [9.752, 12.921, 7.408]]}}, "structure_relaxed_by_dft": {"cubic_cell_side_angstrom": 13.002, "positions_angstrom": {"As": [[2.053, 1.193, 0.489], [11.921, 8.362, 2.996], [3.153, 9.505, 2.068], [1.721, 1.797, 4.261], [4.385, 1.707, 8.862], [1.523, 11.174, 2.964], [1.722, 3.416, 1.565], [4.23, 0.834, 6.608], [6.487, 6.668, 1.643], [10.662, 8.989, 11.863], [2.572, 12.029, 6.37], [9.537, 10.833, 2.435], [2.893, 0.257, 2.639], [6.094, 12.215, 6.88], [12.729, 0.656, 1.136], [12.779, 2.468, 2.884], [0.386, 11.31, 0.799], [0.531, 0.421, 6.021]], "Ge": [[9.23, 7.714, 5.144], [9.487, 3.791, 7.952], [2.377, 10.926, 8.624], [7.337, 11.509, 4.746], [7.14, 4.32, 12.05], [10.296, 2.017, 9.759], [3.957, 5.702, 12.255], [9.08, 0.202, 1.79], [7.715, 0.795, 7.8], [9.459, 12.799, 5.044], [2.926, 6.032, 6.445], [12.733, 4.028, 7.144], [6.146, 11.032, 9.226], [4.99, 3.521, 1.868], [7.697, 12.011, 11.572], [3.455, 8.708, 8.085], [5.427, 3.574, 7.785], [0.06, 7.293, 8.252], [10.522, 0.957, 12.947], [12.732, 8.802, 10.423], [9.912, 9.614, 7.899], [8.244, 5.933, 8.052], [5.954, 11.042, 1.3], [0.122, 6.458, 0.03], [11.417, 9.872, 1.064]], "Se": [[5.172, 10.25, 3.391], [7.419, 4.436, 1.792], [7.573, 6.155, 5.724], [8.901, 7.806, 9.304], [0.822, 2.032, 7.824], [10.277, 12.134, 11.441], [0.828, 5.428, 5.547], [6.213, 5.32, 9.224], [9.735, 7.325, 2.858], [0.402, 6.593, 2.366], [7.518, 2.861, 6.571], [2.727, 6.466, 8.816], [1.019, 4.32, 12.418], [4.78, 3.292, 12.332], [4.11, 5.978, 1.864], [11.228, 8.118, 6.352], [10.845, 6.61, 12.354], [3.999, 11.98, 10.0], [6.445, 6.811, 12.235], [6.766, 0.369, 1.019], [3.284, 8.255, 5.712], [7.802, 1.512, 10.04], [9.312, 1.729, 3.587], [1.416, 8.208, 12.1], [10.333, 3.137, 12.115], [4.543, 4.526, 5.701], [0.287, 11.08, 9.736], [3.915, 10.695, 0.127], [5.624, 8.711, 8.92], [12.249, 5.171, 9.17], [11.254, 11.57, 4.138], [7.977, 9.582, 6.116], [10.757, 3.897, 5.896], [7.739, 9.908, 0.329], [9.989, 0.146, 7.34]]}}, "run_times": ["a learned potential's quench at 0.5 K/ps in LAMMPS, 4 melts to a run, 4 runs (400 atoms): 7,285 to 7,325 s each on 4 vCPUs (AMD EPYC).", "a learned potential's quench of 6 small cells in LAMMPS (78 atoms): 209 s on 4 vCPUs (AMD EPYC).", "r²SCAN-D3 relaxation, 6 runs (78 to 79 atoms): 127 to 245 s each on 16 vCPUs (Intel Xeon).", "r²SCAN-D3 single point, 6 runs (78 to 79 atoms): 18 to 40 s each on 16 vCPUs (Intel Xeon).", "HSE06 single point, 6 runs (78 to 79 atoms): 252 to 390 s each on 16 vCPUs (Intel Xeon)."]}